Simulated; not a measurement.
{"material": "Pca2₁ ZrO₂(110) on Fm-3m HfO₂(110)", "family": "junctions of semiconductors and insulators", "design": {"substrate": "HfO2 Fm-3m", "film": "ZrO2 Pca2_1", "fit": 1}, "method": "One abrupt interface between two stoichiometric slabs in vacuum, at 0 K, with the film strained to the substrate. Indices are on the axes of each space group's standard setting. Each crystal was relaxed beforehand in r²SCAN+rVV10 in VASP. The learned potential PET-MAD ranked its faces and endings, and with D3 chose the arrangement, and but for magnetic metals and some other magnets set the film's thinning and inner displacements and each slab's far face, which DFT holds as they are. r²SCAN+rVV10 in our DFT code (PAW, 480 eV, dipole correction) relaxed up to 6 Å on each side of the interface, and the same atoms of each slab alone, for up to three pairs of endings. The values are those of the pair with the highest work of separation less the cost of its two cuts, which is the potential's less what the bare slabs gain in DFT. Band edges are those of the unstrained bulk crystals in HSE06, plus any spin–orbit shift from r²SCAN in VASP, lined up by the atoms' potentials in each slab's middle, and followed to the interface along any field there.", "check_against_measurements": {"summary": "The valence offsets were compared with published measurements on 103 pairs, whatever face was measured, and the conduction offsets on 40, many of them derived from measured gaps. They were 0.91 and 0.93 eV off (root mean square). Half of the valence offsets were within 0.38 eV, but 19 missed by over 1 eV, and the worst by 3.9 eV. Sorted afterwards, those with a face that is said to be made neutral by a partly filled plane, or with a warning of a field, did no better than predicting no change, and those with a gap of over 6 eV were about 1.2 eV off. The work and the dipole are unchecked. About a fifth of the library was added after this comparison: most of its magnets, ordered alloys and semimetals, every crystal of over 24 atoms, and those with Pr, Nd or a noble gas.", "properties": {"valence offset": {"bar": "missed, with a mean error in a change of 0.92 eV, against a bar of 0.35 and 1.76 for predicting no change", "least_change_taken_as_resolved": "0.95 eV"}, "conduction offset": {"bar": "missed, with a mean error in a change of 0.70 eV, against a bar of 0.35 and 1.42 for predicting no change", "least_change_taken_as_resolved": "0.95 eV"}}}, "known_limit": "Our DFT code often warns that a k-mesh, which is shifted off Γ, lacks the crystal's symmetry. For 107 bulk crystals with that warning, the HSE06 gaps were within 0.1 eV of VASP's. Its effect on the slabs is untested.", "warnings": ["Nothing tests how far the two crystals would react in time, or whether this interface could be grown. Other faces, endings or oxygen contents can give very different values."], "substrate": {"formula": "HfO2", "space_group": "Fm-3m", "lattice_lengths_A": [5.038, 5.038, 5.038], "face": "(110)", "cells_in_the_ending": 1, "outer_planes_before_relaxing": "HfO₂, HfO₂ at 1.8 Å", "on_the_relaxed_bare_face": "each element's outermost atom lies at a depth of 0.0 Å for O and 0.3 Å for Hf", "hse06_gap_eV": 5.43, "r2scan_rvv10_gap_without_spin_orbit_coupling_eV": 4.29, "spin_orbit_coupling_included": true, "bare_ionisation_energy_eV": 6.61, "bare_electron_affinity_eV": 1.18}, "film": {"formula": "ZrO2", "space_group": "Pca2_1", "lattice_lengths_A": [5.272, 5.064, 5.085], "face": "(110)", "cells_in_the_ending": 1, "outer_planes_before_relaxing": "O, Zr₂O at 0.6 Å, O₂ at 0.9 Å, ZrO₃ at 2.4 Å", "on_the_relaxed_bare_face": "each element's outermost atom lies at a depth of 0.0 Å for O and 0.8 Å for Zr", "note": "The lattice lengths are the unstrained crystal's, and the bare levels the strained film's.", "hse06_gap_eV": 5.5, "r2scan_rvv10_gap_without_spin_orbit_coupling_eV": 4.39, "spin_orbit_coupling_included": true, "bare_ionisation_energy_eV": 7.09, "bare_electron_affinity_eV": 1.59}, "fit": "1 cell of ZrO₂(110) on 2 of HfO₂(110), with [001] along [001], in 35.9 Å² and 126 atoms; the film is strained by −0.9% and −2.5% in the plane and +1.5% along its normal", "values": {"valence_offset_eV": -0.47, "conduction_offset_eV": -0.4, "work_of_separation_J_per_m2": 3.72, "shortest_distance_across_A": 2.13, "interface_dipole_eV": 0.0, "alignment": "staggered (type II), with the lower conduction edge in ZrO₂ and the higher valence edge in HfO₂"}, "standard_errors": {"work_of_separation_J_per_m2": 0.01, "valence_offset_eV": 0.04, "conduction_offset_eV": 0.04, "interface_dipole_eV": 0.05, "shortest_distance_across_A": 0.05}, "definitions": {"valence_offset_eV": "The film's valence edge less the substrate's.", "conduction_offset_eV": "The film's conduction edge less the substrate's.", "work_of_separation_J_per_m2": "The energy to part the interface into two relaxed slabs, with the film still strained.", "shortest_distance_across_A": "The shortest distance between an atom of the substrate and one of the film.", "interface_dipole_eV": "How far joining raises the film's levels against the substrate's, from where a common vacuum level puts them.", "standard_errors": "Rough allowances for tied endings, a field in a slab, charge in r²SCAN's bands or a semimetal's gap on the k-mesh. They aren't statistical, and leave out the method's own error."}, "search": ["the learned potential PET-MAD, with D3's dispersion, relaxed 32 placings of 2 pairs of endings, and has a work of separation of 3.72 J/m² for this one", "HfO₂ ends, before relaxing and in one cell of its face, in HfO₂, HfO₂ at 1.8 Å", "ZrO₂ ends, before relaxing and in one cell of its face, in O, Zr₂O at 0.6 Å, O₂ at 0.9 Å, ZrO₃ at 2.4 Å"], "other_endings": ["in the same DFT with ZrO₂ ending in ZrO₃, Zr at 0.4 Å, O at 0.9 Å, O at 1.3 Å, which ranks 0.03 J/m² behind: valence offset −0.40 eV, conduction offset −0.33 eV, dipole −0.10 eV and work of separation 3.70 J/m², with a bare ionisation energy of 6.91 eV for ZrO₂ and Zr–O nearest across (its joined cell's furthest atom, of O, moved 0.77 Å)", "another pair of endings ties with the first, in this ranking or in the potential's alone, so its values could have come first"], "bonding": "shortest distance across 2.13 Å (O–Hf, the film's atom first); contacts within 1.17 times their covalent radii and 0.7 Å of both atoms' shortest: O–Hf 11.1 per nm² at 2.13–2.26 Å, Zr–O 11.1 per nm² at 2.13–2.27 Å", "structure": {"cell_A": [[0.0, 5.038, 0.0], [-7.125, 0.0, 0.0], [0.0, 0.0, 50.4]], "symbols": "Hf O O Hf O O Hf O O Hf O O Hf O O Hf O O Hf O O Hf O O Hf O O Hf O O Hf O O Hf O O Hf O O Hf O O Hf O O Hf O O Hf O O Hf O O Hf O O Hf O O Hf O O Hf O O O Zr Zr O O O O O O Zr Zr O O Zr Zr O O O O O O Zr Zr O O Zr Zr O O O O O O Zr Zr O O Zr Zr O O O O O O Zr Zr O O Zr Zr O O O O O O Zr Zr O", "substrate_atoms": 66, "positions_from_the_learned_potential_A": [[-7.12, 5.03, 6.82], [-1.78, 1.21, 6.56], [-1.78, 3.82, 6.56], [-1.78, 2.52, 8.21], [-7.12, 3.76, 8.38], [-3.56, 1.26, 8.38], [-3.56, 0.0, 10.24], [-1.78, 1.26, 10.16], [-1.78, 3.78, 10.16], [-1.78, 2.52, 11.95], [-3.56, 3.78, 11.95], [-0.0, 1.26, 11.95], [-3.56, 0.0, 13.73], [-1.78, 1.26, 13.73], [-1.78, 3.78, 13.73], [-1.78, 2.52, 15.51], [-3.56, 3.78, 15.51], [-3.56, 1.26, 15.51], [-3.56, 0.0, 17.29], [-1.78, 1.26, 17.29], [-1.78, 3.78, 17.29], [-1.78, 2.52, 19.08], [-3.56, 3.78, 19.08], [-3.56, 1.26, 19.08], [-3.57, 0.05, 20.85], [-1.7, 1.31, 20.99], [-1.92, 3.86, 20.82], [-1.9, 2.58, 22.64], [-3.58, 3.76, 22.84], [-3.65, 1.21, 22.7], [-3.28, 0.02, 24.51], [-1.64, 1.31, 24.3], [-1.49, 3.83, 24.45], [-3.56, 5.03, 6.82], [-5.34, 1.21, 6.56], [-5.34, 3.82, 6.56], [-5.34, 2.52, 8.21], [-3.56, 3.76, 8.38], [-7.12, 1.26, 8.38], [-0.0, 0.0, 10.24], [-5.34, 1.26, 10.16], [-5.34, 3.78, 10.16], [-5.34, 2.52, 11.95], [0.0, 3.78, 11.95], [-3.56, 1.26, 11.95], [0.0, 0.0, 13.73], [-5.34, 1.26, 13.73], [-5.34, 3.78, 13.73], [-5.34, 2.52, 15.51], [0.0, 3.78, 15.51], [0.0, 1.26, 15.51], [0.0, 0.0, 17.29], [-5.34, 1.26, 17.29], [-5.34, 3.78, 17.29], [-5.34, 2.52, 19.08], [0.0, 3.78, 19.08], [0.0, 1.26, 19.08], [-7.11, 4.99, 20.9], [-5.38, 1.31, 20.78], [-5.23, 3.83, 20.9], [-5.37, 2.5, 22.56], [-0.08, 3.31, 22.19], [-6.63, 0.78, 22.83], [-6.96, 0.04, 24.69], [-5.05, 0.81, 25.1], [-5.87, 3.31, 24.38], [-0.72, 0.32, 43.84], [-2.58, 4.93, 43.03], [-6.11, 0.09, 42.88], [-4.49, 3.84, 42.97], [-1.82, 3.12, 42.75], [-4.43, 1.27, 42.92], [-6.52, 3.81, 41.38], [-2.08, 0.62, 41.3], [-6.57, 1.31, 41.26], [-4.75, 2.55, 41.29], [-1.14, 2.57, 40.97], [-3.07, 3.21, 40.4], [-4.48, 0.7, 40.08], [-6.37, 0.03, 39.45], [-2.75, 0.02, 39.31], [-0.94, 3.81, 39.21], [-5.39, 3.22, 39.15], [-1.06, 1.29, 39.11], [-3.06, 3.81, 37.66], [-5.86, 0.71, 37.63], [-3.18, 1.28, 37.55], [-1.39, 2.55, 37.43], [-4.84, 2.56, 37.29], [-6.75, 3.25, 36.74], [-1.08, 0.73, 36.32], [-2.99, 0.04, 35.77], [-6.44, 0.03, 35.64], [-4.64, 3.8, 35.51], [-1.97, 3.23, 35.44], [-4.76, 1.3, 35.41], [-6.77, 3.81, 33.95], [-2.44, 0.71, 33.92], [-6.89, 1.28, 33.84], [-5.09, 2.55, 33.72], [-1.42, 2.56, 33.59], [-3.33, 3.25, 33.04], [-4.78, 0.73, 32.61], [-6.7, 0.04, 32.06], [-3.02, 0.03, 31.93], [-1.22, 3.8, 31.81], [-5.67, 3.23, 31.73], [-1.34, 1.3, 31.7], [-3.35, 3.82, 30.25], [-6.14, 0.71, 30.22], [-3.46, 1.28, 30.13], [-1.67, 2.55, 30.02], [-5.12, 2.56, 29.88], [-7.03, 3.25, 29.34], [-1.36, 0.74, 28.9], [-3.27, 0.05, 28.36], [-6.72, 0.03, 28.24], [-4.92, 3.8, 28.12], [-2.24, 3.24, 28.03], [-5.04, 1.29, 28.0], [-7.04, 3.81, 26.56], [-2.75, 0.73, 26.5], [-0.03, 1.27, 26.42], [-5.35, 2.56, 26.32], [-1.69, 2.57, 26.19], [-3.59, 3.31, 25.68]], "relaxed_positions_A": [[-7.12, 5.03, 6.82], [-1.78, 1.21, 6.56], [-1.78, 3.82, 6.56], [-1.78, 2.52, 8.21], [-7.12, 3.76, 8.38], [-3.56, 1.26, 8.38], [-3.56, 0.0, 10.24], [-1.78, 1.26, 10.16], [-1.78, 3.78, 10.16], [-1.78, 2.52, 11.95], [-3.56, 3.78, 11.95], [0.0, 1.26, 11.95], [-3.56, 0.0, 13.73], [-1.78, 1.26, 13.73], [-1.78, 3.78, 13.73], [-1.78, 2.52, 15.51], [-3.56, 3.78, 15.51], [-3.56, 1.26, 15.51], [-3.56, 0.0, 17.29], [-1.78, 1.26, 17.29], [-1.78, 3.78, 17.29], [-1.78, 2.52, 19.08], [-3.56, 3.78, 19.08], [-3.56, 1.26, 19.08], [-3.57, 0.05, 20.85], [-1.7, 1.3, 20.99], [-1.93, 3.86, 20.83], [-1.9, 2.58, 22.65], [-3.58, 3.76, 22.84], [-3.65, 1.21, 22.7], [-3.29, 0.02, 24.51], [-1.64, 1.31, 24.3], [-1.49, 3.83, 24.44], [-3.56, 5.03, 6.82], [-5.34, 1.21, 6.56], [-5.34, 3.82, 6.56], [-5.34, 2.52, 8.21], [-3.56, 3.76, 8.38], [-7.12, 1.26, 8.38], [-0.0, 0.0, 10.24], [-5.34, 1.26, 10.16], [-5.34, 3.78, 10.16], [-5.34, 2.52, 11.95], [0.0, 3.78, 11.95], [-3.56, 1.26, 11.95], [0.0, 0.0, 13.73], [-5.34, 1.26, 13.73], [-5.34, 3.78, 13.73], [-5.34, 2.52, 15.51], [0.0, 3.78, 15.51], [0.0, 1.26, 15.51], [0.0, 0.0, 17.29], [-5.34, 1.26, 17.29], [-5.34, 3.78, 17.29], [-5.34, 2.52, 19.08], [0.0, 3.78, 19.08], [0.0, 1.26, 19.08], [-7.11, 4.99, 20.9], [-5.38, 1.3, 20.78], [-5.22, 3.82, 20.9], [-5.37, 2.51, 22.57], [-0.08, 3.3, 22.18], [-6.63, 0.77, 22.83], [-6.97, 0.04, 24.69], [-5.05, 0.81, 25.1], [-5.88, 3.3, 24.39], [-0.72, 0.32, 43.85], [-2.57, 4.93, 43.03], [-6.1, 0.09, 42.89], [-4.48, 3.84, 42.98], [-1.82, 3.12, 42.75], [-4.43, 1.27, 42.93], [-6.51, 3.81, 41.38], [-2.08, 0.62, 41.3], [-6.57, 1.31, 41.27], [-4.75, 2.55, 41.3], [-1.14, 2.57, 40.97], [-3.07, 3.21, 40.4], [-4.47, 0.7, 40.08], [-6.37, 0.03, 39.46], [-2.75, 0.02, 39.31], [-0.94, 3.81, 39.21], [-5.39, 3.22, 39.15], [-1.05, 1.29, 39.11], [-3.06, 3.81, 37.66], [-5.86, 0.71, 37.63], [-3.18, 1.28, 37.55], [-1.38, 2.55, 37.43], [-4.83, 2.56, 37.3], [-6.75, 3.25, 36.75], [-1.07, 0.73, 36.32], [-2.99, 0.04, 35.77], [-6.44, 0.03, 35.64], [-4.64, 3.8, 35.52], [-1.96, 3.23, 35.44], [-4.76, 1.3, 35.41], [-6.77, 3.81, 33.95], [-2.44, 0.71, 33.92], [-6.88, 1.28, 33.85], [-5.09, 2.55, 33.72], [-1.41, 2.56, 33.59], [-3.33, 3.25, 33.04], [-4.78, 0.73, 32.61], [-6.69, 0.04, 32.06], [-3.02, 0.03, 31.93], [-1.22, 3.8, 31.81], [-5.67, 3.23, 31.73], [-1.34, 1.3, 31.7], [-3.35, 3.82, 30.25], [-6.14, 0.7, 30.22], [-3.47, 1.28, 30.14], [-1.67, 2.55, 30.02], [-5.11, 2.56, 29.89], [-7.03, 3.25, 29.34], [-1.36, 0.74, 28.9], [-3.27, 0.05, 28.36], [-6.72, 0.03, 28.24], [-4.92, 3.8, 28.12], [-2.24, 3.23, 28.04], [-5.04, 1.29, 28.0], [-7.04, 3.82, 26.56], [-2.75, 0.73, 26.5], [-0.03, 1.27, 26.42], [-5.36, 2.56, 26.32], [-1.7, 2.57, 26.19], [-3.6, 3.3, 25.66]], "largest_force_eV_per_A": 0.017}, "run_times": ["structure search with the learned potential PET-MAD and D3 (126 atoms): 355 s on 16 vCPUs (AMD EPYC).", "r²SCAN+rVV10 potentials and edges of a bulk crystal in our DFT code, 2 runs (3 to 12 atoms): 7 to 8 s each on 16 vCPUs (Intel Xeon).", "HSE06 band edges of a bulk crystal in our DFT code, 2 runs (3 to 12 atoms): 8 s each on 16 vCPUs (AMD EPYC, Intel Xeon).", "r²SCAN+rVV10 relaxation of a slab in our DFT code, 5 runs (60 to 126 atoms): 36 to 231 s each on 16 vCPUs (Intel Xeon).", "r²SCAN+rVV10 single point of a slab in our DFT code, 5 runs (60 to 126 atoms): 43 to 203 s each on 16 vCPUs (Intel Xeon)."]}